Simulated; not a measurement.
{"formula": "Y2Tc2O7", "space_group": "Fd-3m", "property": "magnetic ground state among collinear orders", "method": {"name": "r²SCAN", "program": "dft", "known_error": "On insulators without a U in our tests, it told rightly whether a magnet has a net moment or is an antiferromagnet in 124 of 135, missed measured ordered moments by 0.4 μB on average, and gave an order to 9 of 22 that really have none. Its competing phases and elements may have used any of our builds. Put on one zero, their energies agreed within 0.13 meV per atom in nine of ten, but about one magnetic run in fifty ended in another state."}, "notes": ["The moments are spins alone, and a site's is that within a sphere whose radius is about 0.4 of its atom's shortest bond. That holds only a third to three quarters of a 4d or 5d ion's spin.", "A label such as O2 counts that element's sites, in the structure's order."], "caution": "Some of these results are doubtful; see the notes after them.", "values": {"magnetic_order": "antiferromagnetic", "kind_of_order_is_decided_in_this_method": true, "net_moment_μB_per_formula_unit": 0.0, "site_moments_μB": {"Tc": [1.7, -1.7], "O2": [0.09, -0.09, 0.0]}, "list_of_orders": [{"order": "the ground state's order (spins opposed in 2/3 of the Tc–Tc pairs at 3.62 Å and 1/3 at 6.26 Å)", "energy_meV_per_magnetic_atom": -46}, {"order": "spins opposed in 2/3 of the Tc–Tc pairs at 3.62 Å and 2/3 at 6.26 Å", "energy_meV_per_magnetic_atom": -40}, {"order": "spins opposed in half of the Tc–Tc pairs at 3.62 Å and half at 6.26 Å", "energy_meV_per_magnetic_atom": -30}, {"order": "spins opposed in 1/3 of the Tc–Tc pairs at 3.62 Å and 2/3 at 6.26 Å", "energy_meV_per_magnetic_atom": -30}, {"order": "parallel spins", "energy_meV_per_magnetic_atom": 0}]}, "structure": {"origin_choice": 2, "cell": {"a": 10.221}, "sites": [["Y", "16c", 0, 0, 0], ["Tc", "16d", 0.5, 0.5, 0.5], ["O", "8a", 0.125, 0.125, 0.125], ["O", "48f", 0.4137, 0.125, 0.125]], "relaxed_in": "r²SCAN", "starting_structure": "a guess, made by putting other elements into another crystal's structure, and relaxing or resizing it with learned potentials"}, "ground_state": {"method": "r²SCAN", "program": "dft", "energy_above_hull_meV_per_atom": 0}, "notes_on_the_results": {"notes": ["By their coarse meshes of k-points, the list's energies can be several meV off.", "Spins are opposed in 2/3 of the Tc–Tc pairs at 3.61 Å.", "This is the lowest state found from six collinear starts. The list's distances and energies, per Tc, are from rougher runs with fewer k-points, on the structure relaxed from parallel spins. With the two compared states relaxed and with the full k-points, this state lies 49 meV per Tc below parallel spins. The list leaves out the state without moments, which lies at +1080.", "In its magnetic order, a distortion shifts atoms by up to 0.02 Å, which is averaged out in the structure that is given.", "Without a U, the gap in r²SCAN of a compound with moments on an open d shell can be several times too narrow."]}}